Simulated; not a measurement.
{"reaction": "RhF6 + Si2Cl6 → Rh(SiCl3)F5 + SiCl3F", "what": "Silylation in the gas: F on Rh changes places with SiCl3 on the Si of Si2Cl6.", "about": "One reaction of two uncharged molecules in the gas. The first is a precursor for atomic layer or chemical vapour deposition, a fragment of one or the product of its earlier exchanges, and the other a co-reactant, etchant, by-product or radical that it may meet. Such reactions run where doses overlap, and are only analogues of those on a surface. The reaction was listed by rule, so the same pair may react faster in another way, and its molecules may never have been made. Each is taken as a monomer, though some, such as BH3 and many of Al's, dimerise. Formulas show which atoms are joined, and no multiple bonds.", "method": {"program": "PySCF 2.15.1, in Gaussian basis sets with density fitting. Elements beyond Kr have scalar-relativistic core potentials, and lighter ones no relativity.", "search": "The learned potential OrbMol-v2 searched each molecule's shapes, conformers and spins. It sought the path from random guesses with the bonds half made, and by drawing the free molecules together, and followed each saddle down on both sides. Isomers of one complex are taken to interconvert freely.", "structures": "The lowest few forms of each molecule and the lowest path's saddles were relaxed in ωB97X-D3(BJ), in def2-TZVP with def2-SVP on C and H. So were that path's intermediates, and the reactants' complex and the deepest one where the potential binds them by over 34 kJ/mol, in one whole spin. That functional also gave the harmonic vibrations (by finite differences), the dipoles, the Mayer bond orders and the Hirshfeld charges, whose free atoms are spherical, spin-restricted Hartree–Fock ones."}, "no_result": "No minimum was found in which Rh(SiCl3)F5 stays as it's written. In ωB97X-D3(BJ) the lowest of its 6 starts relaxed to a form in which a new Si–F bond has formed. So no path was sought.", "run_times": ["search over shapes, conformers and spins, with the learned potential OrbMol-v2, 4 runs (5 to 10 atoms): 20 to 66 s each on 4 vCPUs (AMD EPYC, Intel Xeon).", "ωB97X-D3(BJ) relaxations and vibrations, and single points in four functionals, in PySCF, 2 runs (7 to 10 atoms): 8,030 to 13,601 s each on 16 vCPUs (AMD EPYC).", "ωB97X-D3(BJ) relaxations and vibrations, and single points in four functionals, in PySCF, 2 runs (5 to 8 atoms): 98 to 576 s each on 8 vCPUs (AMD EPYC)."]}